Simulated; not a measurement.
{"formula": "Zr8S3", "space_group": "C2/m", "property": "orbital make-up of the electronic states", "method": {"name": "r²SCAN, with Löwdin's projections of the states", "program": "our DFT code", "known_error": "In our tests on 61 crystals, our DFT code and VASP agreed within 0.05 eV on a centre and 1 point on a share nine times in ten, but another choice of orbitals often changes a share by 10 to 60% of itself, and typically moves a centre by 0.1 eV, or by 0.3 for an early metal's d and 0.7 for a metal's p."}, "notes": ["Our DFT code projects the states on free atoms' orbitals, made orthogonal by Löwdin's method, and our own script averages over energy, so counts and shares are approximate.", "A shell's centre is the mean energy of the middle 80% of its filled states, over all its element's atoms, and its marks are the means around their 10% and 90% points. Its count includes its share of the bonds, so a formally empty shell has one too.", "Energies are from the Fermi level, and states are counted down to −17 eV. A shell may have gaps between its marks, so its centre is a mean and needn't be a level. Weight in a distant band can pull a mark far out, and the centre too.", "Densities of states are of both spins, and are converged to about 5%, except beside narrow peaks and in dips. Those at the Fermi level are averaged over about 0.1 eV, so beside a steep edge they take in its tail.", "The rest of the states lies in shells that aren't named, such as most elements' outer s, or in no orbital, as between the atoms. Most metals' empty p shells aren't projected on, so their neighbours' counts and shares take in part of that weight."], "caution": "The crystal's structure or ground state is in some doubt; see the notes after the results.", "values": {"filled_shells": {"Zr 4d": {"electrons_per_atom": 3.2, "centre_eV": -1.73, "lower_mark_eV": -6.1, "upper_mark_eV": -0.3}, "S 3p": {"electrons_per_atom": 4.5, "centre_eV": -5.84, "lower_mark_eV": -6.8, "upper_mark_eV": -4.2}}, "states_at_the_fermi_level_per_eV_per_atom": 0.79, "mean_states_per_eV_per_atom_in_ranges_from_the_fermi_level": {"−1.5 to 0 eV": 0.96, "−0.3 to 0 eV": 0.89, "0 to 0.3 eV": 0.75, "0 to 1.5 eV": 0.63}, "shares_at_the_fermi_level_percent": {"Zr 4d": 87, "S 3p": 2, "the rest": 11}, "states_at_the_fermi_level_per_eV_per_atom_of_its_element": {"Zr 4d": 0.95, "S 3p": 0.062}}, "structure": {"cell": {"a": 27.344, "b": 3.537, "c": 21.232, "beta": 123.12}, "sites": [["Zr", "4i", 0.0101, 0, 0.4264], ["Zr", "4i", 0.0098, 0, 0.9082], ["Zr", "4i", 0.0567, 0, 0.2775], ["Zr", "4i", 0.1526, 0, 0.2085], ["Zr", "4i", 0.1631, 0, 0.8413], ["Zr", "4i", 0.1999, 0, 0.4695], ["Zr", "4i", 0.2347, 0, 0.043], ["Zr", "4i", 0.284, 0, 0.3926], ["Zr", "4i", 0.3015, 0, 0.8731], ["Zr", "4i", 0.3042, 0, 0.2541], ["Zr", "4i", 0.3297, 0, 0.6616], ["Zr", "4i", 0.3791, 0, 0.0719], ["Zr", "4i", 0.4061, 0, 0.5835], ["Zr", "4i", 0.417, 0, 0.425], ["Zr", "4i", 0.4309, 0, 0.9427], ["Zr", "4i", 0.4467, 0, 0.2759], ["S", "4i", 0.0552, 0, 0.822], ["S", "4i", 0.107, 0, 0.685], ["S", "4i", 0.1256, 0, 0.024], ["S", "4i", 0.1295, 0, 0.5265], ["S", "4i", 0.2584, 0, 0.7204], ["S", "4i", 0.4289, 0, 0.8084]], "relaxed_in": "r²SCAN", "starting_structure": "a guess, made by putting other elements into another crystal's structure, and relaxing or resizing it with learned potentials"}, "ground_state": {"method": "r²SCAN", "program": "our DFT code", "energy_above_hull_meV_per_atom": 12, "magnetic_order": "ferromagnetic", "kind_of_order_is_decided_in_this_method": false}, "notes_on_the_results": {"notes": ["Within 1.5 eV of the Fermi level the density of states, per eV and atom and averaged over about 0.1 eV, is highest (1.06) at −1.40 eV. It stays above half of that from −2.33 to +0.53 eV, which reaches beyond those 1.5 eV. Within 1.5 eV of the Fermi level it is lowest (0.52) at +0.60 eV.", "The remaining notes are on the crystal's structure and ground state.", "The magnetic order is undecided, since the lowest states are too close to rank with confidence. DFT often gives a metal weak moments that the real one lacks, so this one's may not be real."]}, "run_times": {"this_property": ["Our DFT code, r²SCAN single point with density of states (44 atoms, 10×10×10 k-mesh, 19×19×19 k-mesh for the density of states, spin-polarised): 2.9 h on 32 vCPUs (Intel Xeon)."]}}